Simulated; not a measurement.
{"formula": "Y2AuSn2", "space_group": "C2/m", "property": "Bader charges", "method": {"name": "r²SCAN, with Bader's analysis of the density", "program": "our DFT code", "known_error": "In our tests on over 100 crystals, our DFT code's and VASP's mean charges of an element differed by 0.01 e in the median, and by about 0.3 e at most, in perchlorates, where our DFT code's match a calculation with all the electrons."}, "notes": ["Sites are numbered by element in the order of the structure's list, and are given only where an element's atoms differ by 0.05 e or more.", "A Bader charge is not an oxidation state: in a salt it's usually smaller, and in an alloy it also counts how the atoms share the space.", "Our own script averages the atoms' charges, and gives any maximum of the density on a bond between two like atoms of a non-metal or metalloid to those atoms.", "Electrons between the atoms, as in an electride, count as an atom's unless the density has a maximum there.", "The values leave out spin–orbit coupling."], "caution": "The crystal's structure or ground state is in some doubt; see the notes after the results.", "values": {"mean_charges_e": {"Y": 1.61, "Au": -1.44, "Sn": -0.89}, "charges_of_unlike_sites_e": {"Sn1": -0.4, "Sn2": -1.37}, "mean_basin_volumes_Å3": {"Y": 17.5, "Au": 28.2, "Sn": 30.8}}, "structure": {"cell": {"a": 11.235, "b": 4.498, "c": 10.992, "beta": 115.98}, "sites": [["Y", "4i", -0.0025, 0, 0.3234], ["Y", "4i", 0.1812, 0, 0.1116], ["Au", "4i", 0.294, 0, 0.6721], ["Sn", "4i", 0.352, 0, 0.4393], ["Sn", "4i", 0.4556, 0, 0.1092]], "relaxed_in": "r²SCAN", "starting_structure": "a guess, made by putting other elements into a known structure and scaling its cell"}, "ground_state": {"method": "r²SCAN", "program": "our DFT code", "energy_above_hull_meV_per_atom": 98, "magnetic_order": "ferromagnetic", "kind_of_order_is_decided_in_this_method": false}, "notes_on_the_results": {"notes": ["The remaining notes are on the crystal's structure and ground state.", "The magnetic order is undecided, since the lowest states are too close to rank with confidence. DFT often gives a metal weak moments that the real one lacks, so this one's may not be real."]}, "run_times": {"this_property": ["Our DFT code, r²SCAN single point with Bader charges (10 atoms, 450 k-points, spin-polarised): 71 s on 16 vCPUs (AMD EPYC)."]}}